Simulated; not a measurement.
{"material": "Cmcm ScGe(001) on R-3c AlF₃(01-12)", "family": "metals on semiconductors and insulators", "design": {"substrate": "AlF3", "film": "ScGe", "fit": 1}, "method": "One abrupt interface between two stoichiometric slabs in vacuum, at 0 K, with the film strained to the substrate. Indices are on the axes of each space group's standard setting. Each crystal was relaxed beforehand in r²SCAN+rVV10 in VASP. The learned potential PET-MAD ranked its faces and endings, and with D3 chose the arrangement, and but for magnetic metals and some other magnets set the film's thinning and inner displacements and each slab's far face, which DFT holds as they are. r²SCAN+rVV10 in our DFT code (PAW, 480 eV, dipole correction) relaxed up to 6 Å on each side of the interface, and the same atoms of each slab alone, for up to three pairs of endings. The values are those of the pair with the highest work of separation less the cost of its two cuts, which is the potential's less what the bare slabs gain in DFT. Band edges are those of the unstrained bulk crystals in HSE06, plus any spin–orbit shift from r²SCAN in VASP, lined up by the atoms' potentials in each slab's middle, and followed to the interface along any field there.", "check_against_measurements": {"summary": "The barriers were compared with published measurements on 249 pairs, whatever face was measured and with a pair's two barriers related by its measured gap, and were 0.45 eV off for electrons and 0.53 for holes (root mean square), with the largest misses on wide gaps. Their differences between two substrates under one metal beat predicting none, though for electrons only narrowly without the gaps of over 5 eV, but those between two metals on one substrate didn't: they were 0.44 eV off against 0.38, though 70% of those measured at 0.2 eV or more had the right sign. The works were compared with those of 62 pairs, mostly from liquid drops on ceramics or glass and then raised by 28% (the median by which the solid metals' calculated surface energies exceed their liquids' measured surface tensions), and were 0.76 J/m² too high on average, most of all on nitrides, SiC and diamond, and their differences were worse than predicting none (1.04 against 0.54 J/m²). The dipole is unchecked. Where two metals' barriers were calculated to differ by 0.65 eV or more, the measured difference was typically a third of that, so a ranking of metals is the calculation's, and may not hold in real contacts. The 25 electron barriers that were calculated at 0.6 eV or less, with 1.5 eV or more for holes, were 0.5 eV too low on average. About a fifth of the library was added after this comparison: most of its magnets, ordered alloys and semimetals, every crystal of over 24 atoms, and those with Pr, Nd or a noble gas. Eleven electron barriers with those metals, seven of them Cr's, were then 0.77 eV off, or 0.43 without Cr on BN, which was 2.2 eV too low. Three more were stopped unfinished.", "properties": {"electron barrier": {"bar": "missed, with an error in a change of substrate of 0.63 eV, against a bar of 0.40 and 1.31 for predicting no change", "least_change_taken_as_resolved": "0.65 eV"}, "hole barrier": {"bar": "missed, with an error in a change of substrate of 0.80 eV, against a bar of 0.40 and 1.71 for predicting no change", "least_change_taken_as_resolved": "0.8 eV"}}, "failed": {"a barrier's change between two metals on one substrate": "an error of 0.44 eV, against a bar of 0.40 and 0.38 for predicting no change", "work of separation": "an error in a change of 1.04 J/m², against a bar of 0.45 and 0.54 for predicting no change"}}, "known_limit": "Against measurements of liquid metals on crystals with a gap, this method's works of separation did worse than predicting no change. They are those of ideal, clean faces, and can be many times the measured ones, above all on diamond, SiC and nitrides. Our DFT code often warns that a k-mesh, which is shifted off Γ, lacks the crystal's symmetry. For 107 bulk crystals with that warning, the HSE06 gaps were within 0.1 eV of VASP's. Its effect on the slabs is untested.", "warnings": ["Nothing tests how far the two crystals would react in time, or whether this interface could be grown. Other faces, endings or oxygen contents can give very different values."], "caution": "Some of these results are doubtful; see the notes after them.", "substrate": {"formula": "AlF3", "space_group": "R-3c", "lattice_lengths_A": [4.795, 4.795, 12.48], "face": "(01-12)", "cells_in_the_ending": 1, "outer_planes_before_relaxing": "F, F₂ at 1.4 Å, Al₂ at 1.7 Å, F₂ at 2.1 Å (the cut goes through a plane of F₂, and leaves it partly filled, with F)", "on_the_relaxed_bare_face": "each element's outermost atom lies at a depth of 0.0 Å for F and 1.6 Å for Al", "hse06_gap_eV": 10.75, "r2scan_rvv10_gap_without_spin_orbit_coupling_eV": 9.22, "spin_orbit_coupling_included": false, "bare_ionisation_energy_eV": 13.59, "bare_electron_affinity_eV": 2.84}, "film": {"formula": "ScGe", "space_group": "Cmcm", "lattice_lengths_A": [4.009, 10.064, 3.758], "face": "(001)", "cells_in_the_ending": 1, "outer_planes_before_relaxing": "ScGe, ScGe at 1.9 Å", "on_the_relaxed_bare_face": "each element's outermost atom lies at a depth of 0.0 Å for Ge and 0.2 Å for Sc", "note": "The lattice lengths are the unstrained crystal's, and the bare levels the strained film's.", "bare_work_function_eV": 3.6}, "fit": "5 cells of ScGe(001) on 4 of AlF₃(01-12), with [010] along [01-1-1], in 95.8 Å² and 262 atoms; the film is strained by −0.7% and −4.3% in the plane and +2.6% along its normal", "values": {"electron_barrier_eV": 2.18, "hole_barrier_eV": 8.56, "work_of_separation_J_per_m2": 0.94, "shortest_distance_across_A": 2.01, "interface_dipole_eV": -1.43}, "standard_errors": {}, "definitions": {"electron_barrier_eV": "The substrate's conduction edge less the Fermi level.", "hole_barrier_eV": "The Fermi level less the substrate's valence edge.", "work_of_separation_J_per_m2": "The energy to part the interface into two relaxed slabs, with the film still strained.", "shortest_distance_across_A": "The shortest distance between an atom of the substrate and one of the film.", "interface_dipole_eV": "How far joining raises the film's levels against the substrate's, from where a common vacuum level puts them."}, "search": ["the learned potential PET-MAD, with D3's dispersion, relaxed 32 placings, and has a work of separation of 1.29 J/m² for this one", "AlF₃ ends, before relaxing and in one cell of its face, in F, F₂ at 1.4 Å, Al₂ at 1.7 Å, F₂ at 2.1 Å (the cut goes through a plane of F₂, and leaves it partly filled, with F)", "ScGe ends, before relaxing and in one cell of its face, in ScGe, ScGe at 1.9 Å"], "other_endings": [], "bonding": "shortest distance across 2.01 Å (Sc–F, the film's atom first); contacts within 1.17 times their covalent radii and 0.7 Å of both atoms' shortest: Sc–F 5.2 per nm² at 2.01–2.40 Å", "structure": {"cell_A": [[0.0, 9.994, 0.0], [-9.59, -4.997, 0.0], [0.0, 0.0, 48.0]], "symbols": "F F F Al Al F F F F F F Al Al F F F F F F Al Al F F F F F F Al Al F F F F F F Al Al F F F F F F Al Al F F F F F F Al Al F F F F F F Al Al F F F F F F Al Al F F F F F F Al Al F F F F F F Al Al F F F F F F Al Al F F F F F F Al Al F F F F F F Al Al F F F F F F Al Al F F F F F F Al Al F F F F F F Al Al F F F F F F Al Al F F F F F F Al Al F F F F F F Al Al F F F F F F Al Al F F F F F F Al Al F F F F F F Al Al F F F F F F Al Al F F F Sc Ge Sc Ge Sc Ge Sc Ge Sc Ge Sc Ge Sc Ge Sc Ge Sc Ge Sc Ge Sc Ge Sc Ge Sc Ge Sc Ge Sc Ge Sc Ge Sc Ge Sc Ge Sc Ge Sc Ge Sc Ge Sc Ge Sc Ge Sc Ge Sc Ge Sc Ge Sc Ge Sc Ge Sc Ge Sc Ge Sc Ge Sc Ge Sc Ge Sc Ge Sc Ge", "substrate_atoms": 192, "positions_from_the_learned_potential_A": [[-0.48, 1.12, 6.94], [-3.28, 2.05, 8.32], [-3.69, 4.5, 8.26], [-9.56, -4.01, 8.52], [-2.4, 3.46, 8.87], [-1.37, 4.88, 8.98], [-0.94, 2.48, 9.03], [-2.94, 3.39, 10.51], [-4.33, 0.88, 10.37], [-0.96, 4.3, 11.81], [-1.44, 1.81, 11.81], [-2.39, 3.29, 12.21], [-9.58, -4.2, 12.13], [-3.84, 2.27, 12.53], [-3.35, 4.77, 12.53], [-0.48, 0.69, 13.91], [-1.91, 3.19, 13.91], [-3.35, 1.61, 15.29], [-3.84, 4.11, 15.29], [-0.0, 0.59, 15.64], [-2.4, 3.09, 15.64], [-1.44, 4.57, 15.99], [-0.96, 2.07, 15.99], [-2.88, 2.99, 17.36], [-4.31, 0.49, 17.36], [-0.96, 3.91, 18.74], [-1.44, 1.41, 18.74], [-2.4, 2.89, 19.09], [-0.0, 0.4, 19.09], [-3.84, 1.88, 19.44], [-3.35, 4.38, 19.44], [-0.48, 0.3, 20.82], [-1.91, 2.8, 20.82], [-3.33, 1.2, 22.19], [-3.84, 3.69, 22.24], [-9.59, -4.81, 22.51], [-2.39, 2.69, 22.53], [-1.44, 4.17, 22.95], [-0.94, 1.67, 22.94], [-2.9, 2.55, 24.3], [-4.25, 0.13, 24.23], [-0.97, 3.51, 25.69], [-1.46, 0.94, 25.71], [-2.41, 2.48, 26.0], [-4.76, -0.01, 25.86], [-3.91, 1.46, 26.43], [-3.36, 3.96, 26.4], [-1.89, 2.33, 27.66], [-0.48, 6.12, 6.94], [-3.28, 7.04, 8.32], [-3.69, -0.5, 8.26], [-9.56, 0.99, 8.52], [-2.4, 8.46, 8.87], [-1.37, -0.12, 8.98], [-0.94, 7.48, 9.03], [-2.94, 8.39, 10.51], [-4.33, 5.88, 10.37], [-0.96, 9.3, 11.81], [-1.44, 6.81, 11.81], [-2.39, 8.29, 12.21], [-9.58, 0.79, 12.13], [-3.84, 7.27, 12.53], [-3.35, -0.23, 12.53], [-0.48, 5.69, 13.91], [-1.91, 8.19, 13.91], [-3.35, 6.61, 15.29], [-3.84, -0.89, 15.29], [-0.0, 5.59, 15.64], [-2.4, 8.09, 15.64], [-1.44, -0.42, 15.99], [-0.96, 7.07, 15.99], [-2.88, 7.99, 17.36], [-4.31, 5.49, 17.36], [-0.96, 8.91, 18.74], [-1.44, 6.41, 18.74], [-2.4, 7.89, 19.09], [-0.0, 5.39, 19.09], [-3.84, 6.87, 19.44], [-3.35, -0.62, 19.44], [-0.48, 5.29, 20.82], [-1.91, 7.79, 20.82], [-3.34, 6.19, 22.24], [-3.84, -1.31, 22.22], [-0.0, 5.19, 22.54], [-2.38, 7.68, 22.53], [-1.43, 9.17, 22.94], [-0.95, 6.67, 22.94], [-2.86, 7.6, 24.31], [-4.31, 5.08, 24.32], [-0.93, 8.53, 25.78], [-1.45, 5.99, 25.75], [-2.41, 7.5, 26.02], [-4.78, 5.0, 26.03], [-3.88, 6.5, 26.41], [-3.41, -1.01, 26.37], [-2.0, 7.44, 27.73], [-5.28, 6.12, 6.94], [-8.07, -2.95, 8.32], [-8.48, -0.5, 8.26], [-4.76, 5.98, 8.52], [-7.2, -1.53, 8.87], [-6.16, -0.12, 8.98], [-5.74, -2.51, 9.03], [-7.74, -1.61, 10.51], [-9.12, -4.11, 10.37], [-5.76, -0.69, 11.81], [-6.24, -3.19, 11.81], [-7.19, -1.71, 12.21], [-4.79, 5.79, 12.13], [-8.63, -2.72, 12.53], [-8.15, -0.23, 12.53], [-5.28, 5.69, 13.91], [-6.71, -1.81, 13.91], [-8.15, -3.39, 15.29], [-8.63, -0.89, 15.29], [-4.8, 5.59, 15.64], [-7.19, -1.91, 15.64], [-6.24, -0.42, 15.99], [-5.75, -2.92, 15.99], [-7.68, -2.0, 17.36], [-9.11, -4.5, 17.36], [-5.75, -1.09, 18.74], [-6.24, 6.41, 18.74], [-7.19, -2.1, 19.09], [-4.8, 5.39, 19.09], [-8.63, -3.12, 19.44], [-8.15, -0.62, 19.44], [-5.28, 5.29, 20.82], [-6.71, -2.2, 20.82], [-8.13, -3.8, 22.2], [-8.64, -1.29, 22.24], [-4.8, 5.18, 22.54], [-7.18, -2.31, 22.52], [-6.22, -0.83, 22.94], [-5.75, 6.67, 22.94], [-7.68, -2.41, 24.28], [-9.06, 5.08, 24.25], [-5.75, -1.45, 25.69], [-6.26, 5.96, 25.7], [-7.21, -2.51, 25.98], [-9.55, 5.01, 25.92], [-8.69, -3.51, 26.35], [-8.2, -1.03, 26.41], [-6.69, -2.62, 27.64], [-5.28, 1.12, 6.94], [-8.07, 2.05, 8.32], [-8.48, 4.5, 8.26], [-4.76, 0.99, 8.52], [-7.2, 3.46, 8.87], [-6.16, 4.88, 8.98], [-5.74, 2.48, 9.03], [-7.74, 3.39, 10.51], [-9.12, 0.88, 10.37], [-5.76, 4.3, 11.81], [-6.24, 1.81, 11.81], [-7.19, 3.29, 12.21], [-4.79, 0.79, 12.13], [-8.63, 2.27, 12.53], [-8.15, 4.77, 12.53], [-5.28, 0.69, 13.91], [-6.71, 3.19, 13.91], [-8.15, 1.61, 15.29], [-8.63, 4.11, 15.29], [-4.8, 0.59, 15.64], [-7.19, 3.09, 15.64], [-6.24, 4.57, 15.99], [-5.75, 2.07, 15.99], [-7.68, 2.99, 17.36], [-9.11, 0.49, 17.36], [-5.75, 3.91, 18.74], [-6.24, 1.41, 18.74], [-7.19, 2.89, 19.09], [-4.8, 0.4, 19.09], [-8.63, 1.88, 19.44], [-8.15, 4.38, 19.44], [-5.28, 0.3, 20.82], [-6.71, 2.8, 20.82], [-8.13, 1.2, 22.24], [-8.64, 3.68, 22.24], [-4.79, 0.2, 22.49], [-7.18, 2.68, 22.55], [-6.24, 4.17, 22.95], [-5.74, 1.67, 22.94], [-7.64, 2.54, 24.37], [-9.1, 0.14, 24.33], [-5.74, 3.5, 25.82], [-6.25, 0.96, 25.83], [-7.19, 2.49, 26.1], [-0.02, 4.98, 26.02], [-8.69, 1.47, 26.57], [-8.17, 3.98, 26.38], [-6.79, 2.41, 27.84], [-3.08, 6.8, 40.91], [-3.08, -0.25, 41.06], [-5.0, -0.95, 39.07], [-5.0, 6.29, 39.05], [-3.08, 6.76, 37.1], [-3.09, -0.52, 37.11], [-5.0, -1.04, 35.2], [-5.0, 6.23, 35.2], [-3.05, 6.74, 33.25], [-3.09, -0.53, 33.32], [-5.01, -0.99, 31.41], [-4.96, 6.25, 31.3], [-3.0, 6.79, 29.42], [-3.19, -0.26, 29.44], [-1.16, 1.8, 40.91], [-1.16, 4.75, 41.06], [-3.08, 4.04, 39.07], [-3.08, 1.29, 39.05], [-1.17, 1.77, 37.1], [-1.17, 4.48, 37.11], [-3.09, 3.96, 35.2], [-3.09, 1.23, 35.2], [-1.19, 1.76, 33.3], [-1.16, 4.47, 33.29], [-3.02, 4.05, 31.26], [-3.17, 1.32, 31.35], [-1.22, 1.75, 29.49], [-0.98, 4.69, 29.25], [-8.84, 1.8, 40.91], [-8.84, 4.75, 41.06], [-1.17, 9.04, 39.07], [-1.17, 6.29, 39.05], [-8.84, 1.77, 37.1], [-8.84, 4.48, 37.11], [-1.17, 8.95, 35.2], [-1.17, 6.23, 35.2], [-8.84, 1.75, 33.29], [-8.84, 4.46, 33.29], [-1.22, 9.03, 31.35], [-1.05, 6.31, 31.22], [-8.65, 1.78, 29.24], [-8.92, 4.7, 29.35], [-6.92, -3.2, 40.91], [-6.92, -0.25, 41.06], [-8.84, -0.95, 39.07], [-8.84, -3.71, 39.05], [-6.92, -3.23, 37.1], [-6.92, -0.52, 37.11], [-8.84, -1.04, 35.2], [-8.84, -3.76, 35.2], [-6.91, -3.26, 33.29], [-6.93, -0.54, 33.33], [-8.82, -0.99, 31.38], [-8.88, -3.75, 31.38], [-6.95, -3.25, 29.54], [-6.89, -0.35, 29.48], [-5.0, 1.8, 40.91], [-5.0, 4.75, 41.06], [-6.92, 4.04, 39.07], [-6.92, 1.29, 39.05], [-5.0, 1.77, 37.1], [-5.0, 4.48, 37.11], [-6.92, 3.96, 35.2], [-6.92, 1.23, 35.2], [-5.02, 1.77, 33.32], [-4.98, 4.48, 33.26], [-6.92, 4.04, 31.31], [-6.93, 1.32, 31.35], [-5.13, 1.79, 29.36], [-4.95, 4.69, 29.24]], "relaxed_positions_A": [[-0.48, 1.12, 6.94], [-3.28, 2.05, 8.32], [-3.69, 4.5, 8.26], [-9.56, -4.01, 8.52], [-2.4, 3.46, 8.87], [-1.37, 4.88, 8.98], [-0.94, 2.48, 9.03], [-2.94, 3.39, 10.51], [-4.33, 0.88, 10.37], [-0.96, 4.3, 11.81], [-1.44, 1.81, 11.81], [-2.39, 3.29, 12.21], [-9.58, -4.2, 12.13], [-3.84, 2.27, 12.53], [-3.35, 4.77, 12.53], [-0.48, 0.69, 13.91], [-1.91, 3.19, 13.91], [-3.35, 1.61, 15.29], [-3.84, 4.11, 15.29], [0.0, 0.59, 15.64], [-2.4, 3.09, 15.64], [-1.44, 4.57, 15.99], [-0.96, 2.07, 15.99], [-2.88, 2.99, 17.36], [-4.31, 0.49, 17.36], [-0.96, 3.91, 18.74], [-1.44, 1.41, 18.74], [-2.4, 2.89, 19.09], [0.0, 0.4, 19.09], [-3.84, 1.88, 19.44], [-3.35, 4.38, 19.44], [-0.48, 0.3, 20.82], [-1.91, 2.8, 20.82], [-3.35, 1.21, 22.17], [-3.85, 3.71, 22.21], [-9.59, -4.8, 22.55], [-2.4, 2.7, 22.54], [-1.45, 4.18, 22.91], [-0.95, 1.69, 22.9], [-2.9, 2.56, 24.27], [-4.28, 0.14, 24.23], [-0.99, 3.54, 25.63], [-1.48, 0.96, 25.65], [-2.41, 2.49, 25.99], [-4.78, 0.01, 25.9], [-3.92, 1.49, 26.37], [-3.36, 3.97, 26.34], [-1.87, 2.33, 27.61], [-0.48, 6.12, 6.94], [-3.28, 7.04, 8.32], [-3.69, -0.5, 8.26], [-9.56, 0.99, 8.52], [-2.4, 8.46, 8.87], [-1.37, -0.12, 8.98], [-0.94, 7.48, 9.03], [-2.94, 8.39, 10.51], [-4.33, 5.88, 10.37], [-0.96, 9.3, 11.81], [-1.44, 6.81, 11.81], [-2.39, 8.29, 12.21], [-9.58, 0.79, 12.13], [-3.84, 7.27, 12.53], [-3.35, -0.23, 12.53], [-0.48, 5.69, 13.91], [-1.91, 8.19, 13.91], [-3.35, 6.61, 15.29], [-3.84, -0.89, 15.29], [0.0, 5.59, 15.64], [-2.4, 8.09, 15.64], [-1.44, -0.42, 15.99], [-0.96, 7.07, 15.99], [-2.88, 7.99, 17.36], [-4.31, 5.49, 17.36], [-0.96, 8.91, 18.74], [-1.44, 6.41, 18.74], [-2.4, 7.89, 19.09], [0.0, 5.39, 19.09], [-3.84, 6.87, 19.44], [-3.35, -0.62, 19.44], [-0.48, 5.29, 20.82], [-1.91, 7.79, 20.82], [-3.36, 6.21, 22.22], [-3.85, -1.29, 22.19], [-0.01, 5.2, 22.58], [-2.4, 7.69, 22.55], [-1.44, 9.18, 22.9], [-0.96, 6.69, 22.9], [-2.87, 7.62, 24.28], [-4.36, 5.08, 24.33], [-0.95, 8.55, 25.75], [-1.47, 6.02, 25.68], [-2.41, 7.52, 26.01], [-4.81, 5.01, 26.15], [-3.89, 6.53, 26.35], [-3.41, -0.99, 26.32], [-2.0, 7.43, 27.69], [-5.28, 6.12, 6.94], [-8.07, -2.95, 8.32], [-8.48, -0.5, 8.26], [-4.76, 5.98, 8.52], [-7.2, -1.53, 8.87], [-6.16, -0.12, 8.98], [-5.74, -2.51, 9.03], [-7.74, -1.61, 10.51], [-9.12, -4.11, 10.37], [-5.76, -0.69, 11.81], [-6.24, -3.19, 11.81], [-7.19, -1.71, 12.21], [-4.79, 5.79, 12.13], [-8.63, -2.72, 12.53], [-8.15, -0.23, 12.53], [-5.28, 5.69, 13.91], [-6.71, -1.81, 13.91], [-8.15, -3.39, 15.29], [-8.63, -0.89, 15.29], [-4.8, 5.59, 15.64], [-7.19, -1.91, 15.64], [-6.24, -0.42, 15.99], [-5.75, -2.92, 15.99], [-7.68, -2.0, 17.36], [-9.11, -4.5, 17.36], [-5.75, -1.09, 18.74], [-6.24, 6.41, 18.74], [-7.19, -2.1, 19.09], [-4.8, 5.39, 19.09], [-8.63, -3.12, 19.44], [-8.15, -0.62, 19.44], [-5.28, 5.29, 20.82], [-6.71, -2.2, 20.82], [-8.15, -3.78, 22.19], [-8.64, -1.28, 22.22], [-4.8, 5.19, 22.59], [-7.19, -2.3, 22.54], [-6.23, -0.81, 22.9], [-5.75, 6.69, 22.9], [-7.69, -2.38, 24.26], [-9.11, 5.09, 24.27], [-5.77, -1.42, 25.64], [-6.26, 5.99, 25.66], [-7.22, -2.48, 25.97], [-9.57, 5.03, 26.01], [-8.69, -3.47, 26.3], [-8.2, -1.01, 26.36], [-6.67, -2.61, 27.59], [-5.28, 1.12, 6.94], [-8.07, 2.05, 8.32], [-8.48, 4.5, 8.26], [-4.76, 0.99, 8.52], [-7.2, 3.46, 8.87], [-6.16, 4.88, 8.98], [-5.74, 2.48, 9.03], [-7.74, 3.39, 10.51], [-9.12, 0.88, 10.37], [-5.76, 4.3, 11.81], [-6.24, 1.81, 11.81], [-7.19, 3.29, 12.21], [-4.79, 0.79, 12.13], [-8.63, 2.27, 12.53], [-8.15, 4.77, 12.53], [-5.28, 0.69, 13.91], [-6.71, 3.19, 13.91], [-8.15, 1.61, 15.29], [-8.63, 4.11, 15.29], [-4.8, 0.59, 15.64], [-7.19, 3.09, 15.64], [-6.24, 4.57, 15.99], [-5.75, 2.07, 15.99], [-7.68, 2.99, 17.36], [-9.11, 0.49, 17.36], [-5.75, 3.91, 18.74], [-6.24, 1.41, 18.74], [-7.19, 2.89, 19.09], [-4.8, 0.4, 19.09], [-8.63, 1.88, 19.44], [-8.15, 4.38, 19.44], [-5.28, 0.3, 20.82], [-6.71, 2.8, 20.82], [-8.14, 1.21, 22.22], [-8.64, 3.7, 22.22], [-4.79, 0.2, 22.52], [-7.19, 2.69, 22.57], [-6.25, 4.17, 22.92], [-5.74, 1.68, 22.91], [-7.63, 2.55, 24.33], [-9.13, 0.14, 24.34], [-5.74, 3.51, 25.78], [-6.26, 0.98, 25.77], [-7.2, 2.51, 26.09], [-0.06, 4.99, 26.11], [-8.69, 1.49, 26.51], [-8.16, 4.0, 26.32], [-6.81, 2.41, 27.8], [-3.07, 6.76, 40.84], [-3.07, -0.28, 40.99], [-4.99, -0.99, 39.0], [-4.99, 6.25, 38.97], [-3.07, 6.73, 37.03], [-3.08, -0.55, 37.03], [-4.99, -1.07, 35.13], [-5.0, 6.2, 35.13], [-3.05, 6.67, 33.16], [-3.08, -0.61, 33.24], [-5.0, -1.04, 31.34], [-4.95, 6.21, 31.21], [-2.99, 6.79, 29.38], [-3.21, -0.28, 29.36], [-1.15, 1.77, 40.84], [-1.16, 4.72, 40.99], [-3.08, 4.01, 39.0], [-3.08, 1.26, 38.97], [-1.16, 1.73, 37.03], [-1.16, 4.45, 37.03], [-3.08, 3.92, 35.13], [-3.08, 1.2, 35.13], [-1.18, 1.69, 33.21], [-1.17, 4.38, 33.18], [-3.04, 4.01, 31.16], [-3.15, 1.25, 31.29], [-1.24, 1.73, 29.43], [-0.98, 4.66, 29.16], [-8.83, 1.77, 40.84], [-8.83, 4.72, 40.99], [-1.16, 9.01, 39.0], [-1.16, 6.25, 38.97], [-8.83, 1.73, 37.03], [-8.83, 4.45, 37.03], [-1.16, 8.92, 35.13], [-1.16, 6.2, 35.13], [-8.84, 1.69, 33.22], [-8.84, 4.38, 33.2], [-1.2, 8.98, 31.27], [-1.04, 6.25, 31.15], [-8.61, 1.76, 29.24], [-8.95, 4.67, 29.23], [-6.91, -3.23, 40.84], [-6.91, -0.28, 40.99], [-8.83, -0.99, 39.0], [-8.83, -3.74, 38.97], [-6.91, -3.26, 37.03], [-6.91, -0.55, 37.03], [-8.83, -1.07, 35.13], [-8.83, -3.8, 35.13], [-6.91, -3.33, 33.19], [-6.93, -0.62, 33.24], [-8.82, -1.03, 31.28], [-8.87, -3.8, 31.27], [-6.94, -3.26, 29.47], [-6.87, -0.37, 29.4], [-4.99, 1.77, 40.84], [-4.99, 4.72, 40.99], [-6.91, 4.01, 39.0], [-6.91, 1.26, 38.97], [-4.99, 1.73, 37.03], [-4.99, 4.45, 37.03], [-6.91, 3.92, 35.13], [-6.91, 1.2, 35.13], [-5.01, 1.7, 33.25], [-4.98, 4.39, 33.17], [-6.92, 3.99, 31.23], [-6.91, 1.23, 31.3], [-5.13, 1.77, 29.35], [-4.96, 4.67, 29.13]], "largest_force_eV_per_A": 0.103}, "notes_on_the_results": {"warnings": ["AlF₃'s bare levels, and so the dipole, are those of its partly filled plane, and may be far from a real surface's. So may the line-up, where the crystals hardly bond."]}, "run_times": ["structure search with the learned potential PET-MAD and D3 (262 atoms): 1,186 s on 16 vCPUs (AMD EPYC).", "r²SCAN+rVV10 potentials and edges of a bulk crystal in our DFT code (8 atoms): 9 s on 16 vCPUs (AMD EPYC).", "HSE06 band edges of a bulk crystal in our DFT code (8 atoms): 10 s on 16 vCPUs (Intel Xeon).", "r²SCAN+rVV10 relaxation of a slab in our DFT code, 3 runs (70 to 262 atoms): 43 to 1,204 s each on 16 vCPUs (AMD EPYC).", "r²SCAN+rVV10 single point of a slab in our DFT code (262 atoms): 313 s on 60 vCPUs (AMD EPYC).", "r²SCAN+rVV10 single point of a slab in our DFT code, 2 runs (70 to 192 atoms): 123 to 173 s each on 16 vCPUs (AMD EPYC, Intel Xeon)."]}